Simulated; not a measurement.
{"formula": "SrLa2Sn2", "space_group": "P4/mbm", "property": "plasma frequency and Fermi velocity", "method": {"name": "r²SCAN", "program": "The DFT code and BoltzTraP2 26.3.1", "known_error": "In our tests on 28 metals, its plasma frequencies missed the measured ones by 13% in the median and were mostly too high, most of all in the magnets Fe and FeSn, at 1.7 and 2.6 times the measured."}, "notes": ["BoltzTraP2 interpolated the bands from 165 irreducible k-points. The sums over the Fermi surface are at 300 K, without spin–orbit coupling. The plasma frequency is Drude's, unscreened. All electrons are taken to have one mean free path λ, which isn't calculated. Correlations that make electrons heavier are left out."], "values": {"plasma_frequency_eV": 1.76, "rms_fermi_velocity_1e5_m_per_s": 3.06, "resistivity_times_mean_free_path_1e-16_ohm_m2": 49.5, "lowest_plasma_frequency_eV": 1.63, "highest_plasma_frequency_eV": 1.82, "resistivity_times_mean_free_path_along_best_axis_1e-16_ohm_m2": 47.7, "resistivity_times_mean_free_path_along_worst_axis_1e-16_ohm_m2": 53.7}, "structure": {"cell": {"a": 8.503, "c": 4.755}, "sites": [["Sr", "2a", 0, 0, 0], ["La", "4h", 0.1752, 0.6752, 0.5], ["Sn", "4g", 0.3799, 0.8799, 0]], "relaxed_in": "r²SCAN", "starting_structure": "a guess, made by putting other elements into a known structure and scaling its cell"}, "ground_state": {"method": "r²SCAN", "program": "dft", "energy_above_hull_meV_per_atom": 64, "magnetic_order": "none"}, "notes_on_the_results": {"notes": ["The plasma frequency is 1.82 eV in the ab plane and 1.63 along c, with a root mean square of 1.76. On their own k-mesh, these sums have 0.43 states per eV and atom at the Fermi level.", "The resistivity times λ is 47.7 × 10⁻¹⁶ Ω m² in the ab plane and 53.7 along c, with a harmonic mean of 49.5."]}, "run_times": {"this_property": ["r²SCAN single point with band energies (10 atoms, 128 k-points, bands at 36 k-points): 25 s on 4 vCPUs (AMD EPYC).", "r²SCAN single point with band energies, 4 runs (10 atoms, 128 k-points): from 14 s (bands at 75 k-points) to 24 s (bands at 320 k-points) on 16 vCPUs (AMD EPYC), summing to 77 s.", "BoltzTraP2, band interpolation and Boltzmann transport, 3 runs (10 atoms, 7 bands): from 2 s (165 irreducible k-points) to 3 s (75 irreducible k-points) on 4 vCPUs (AMD EPYC), summing to 8 s.", "Together these used 23 vCPU-minutes."]}}